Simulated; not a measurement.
{"formula": "La3(SeO3)4F", "space_group": "P6_3mc", "property": "band gap", "method": {"name": "HSE06, without phonons or spin–orbit coupling, but for the values that name the coupling", "program": "dft", "known_error": "In our tests on crystals other than halides to which it gave 4 to 6 eV, HSE06 missed 14 measured band gaps by 0.4 eV on average, nearly always too narrow, and 28 edges of absorption by as much, either way."}, "notes": ["HSE06's band edges were sought on its k-mesh, at points where the ground state's bands lie at or near their edges, and where its own levels pointed to a narrower gap. So a place that symmetry doesn't fix is usually taken from those bands, and is only rough.", "Coordinates of k are in the reciprocal axes of the conventional cell."], "values": {"band_gap_eV": 5.66, "gap_type": "indirect", "valence_top_at": "near k = (0.25, 0.08, 0)", "conduction_bottom_at": "A", "least_direct_gap_eV": 5.79, "least_direct_gap_at": "near k = (0.25, 0.08, 0)", "band_gap_with_spin_orbit_eV": 5.66}, "structure": {"cell": {"a": 10.752, "c": 7.313}, "sites": [["La", "6c", 0.4638, 0.5362, 0], ["Se", "2b", "1/3", "2/3", 0.4265], ["Se", "6c", 0.1567, 0.8433, 0.7675], ["O", "6c", 0.1818, 0.8182, 0.9912], ["O", "6c", 0.4157, 0.5843, 0.3222], ["O", "12d", 0.0841, 0.414, 0.6974], ["F", "2b", "1/3", "2/3", 0.9572]], "relaxed_in": "r²SCAN", "starting_structure": "a guess, made by putting other elements into another crystal's structure, and relaxing or resizing it with learned potentials"}, "ground_state": {"method": "r²SCAN", "program": "dft", "energy_above_hull_meV_per_atom": 0, "band_gap_eV": 4.68, "magnetic_order": "none"}, "notes_on_the_results": {"notes": ["Spin–orbit coupling doesn't change the gap in r²SCAN on this structure, and so is taken not to change HSE06's."]}, "run_times": {"this_property": ["HSE06 single point with band energies (40 atoms, 12 k-points, bands at 5 k-points): 1.9 min on 16 vCPUs (AMD EPYC).", "r²SCAN+SOC single point with band energies (40 atoms, 36 k-points, with a search for the band edges over many further k-points): 4.0 min on 16 vCPUs (AMD EPYC).", "Together these used 94 vCPU-minutes.", "Of these, the runs added for a study of the band edges with spin–orbit coupling (methods run: r²SCAN+SOC) used 64 vCPU-minutes.", "A calculation may also rest on runs that weren't added for it."]}}